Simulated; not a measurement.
{"material": "P-43m Cu₃NbSe₄(110) on Pmc2₁ AlGaN₂(100) [wurtzite (11-20)]", "family": "junctions of semiconductors and insulators", "design": {"substrate": "AlGaN2", "film": "Cu3NbSe4", "fit": 1}, "method": "One abrupt interface between two stoichiometric slabs in vacuum, at 0 K, with the film strained to the substrate. Indices are on the axes of each space group's standard setting. Each crystal was relaxed beforehand in r²SCAN+rVV10 in VASP. The learned potential PET-MAD ranked its faces and endings, and with D3 chose the arrangement, and but for magnetic metals and some other magnets set the film's thinning and inner displacements and each slab's far face, which DFT holds as they are. r²SCAN+rVV10 in our DFT code (PAW, 480 eV, dipole correction) relaxed up to 6 Å on each side of the interface, and the same atoms of each slab alone, for up to three pairs of endings. The values are those of the pair with the highest work of separation less the cost of its two cuts, which is the potential's less what the bare slabs gain in DFT. That pair's bare film is then compared, by its shape, with a table, made once beforehand, of the substrates that this library's calculations relaxed for the same cut of its face. Here the most like of them lies clearly above the lowest in a cell that tiles this one, of those with no more paired anions. So the film is also started from that lowest slab, strained to fit, and relaxed and run in the same way as the search's. It ends 0.12 J/m² lower, so the work of separation, the film's bare levels and the dipole are that film's. The field that carries the film's band edges to the interface in the joined cell is still fitted with the search's own film. Band edges are those of the unstrained bulk crystals in HSE06, plus any spin–orbit shift, lined up by the atoms' potentials in each slab's middle, and followed to the interface along any field there. The spin–orbit shifts of AlGaN₂ and Cu₃NbSe₄ are from r²SCAN in VASP.", "check_against_measurements": {"summary": "The valence offsets were compared with published measurements on 103 pairs, whatever face was measured, and the conduction offsets on 40, many of them derived from measured gaps. They were 0.91 and 0.93 eV off (root mean square). Half of the valence offsets were within 0.38 eV, but 19 missed by over 1 eV, and the worst by 3.9 eV. Sorted afterwards, those with a face that is said to be made neutral by a partly filled plane, or with a warning of a field, did no better than predicting no change, and those with a gap of over 6 eV were about 1.2 eV off. The work and the dipole are unchecked. About a fifth of the library was added after this comparison: most of its magnets, ordered alloys and semimetals, every crystal of over 24 atoms, and those with Pr, Nd or a noble gas.", "properties": {"valence offset": {"bar": "missed, with a mean error in a change of 0.92 eV, against a bar of 0.35 and 1.76 for predicting no change", "least_change_taken_as_resolved": "0.95 eV"}, "conduction offset": {"bar": "missed, with a mean error in a change of 0.70 eV, against a bar of 0.35 and 1.42 for predicting no change", "least_change_taken_as_resolved": "0.95 eV"}}}, "warnings": ["Under this face, AlGaN₂'s ordered cell has planes with unlike shares of Ga and Al, where a random alloy's are alike. So its bare levels and the values belong to this ordering and ending, and needn't be the alloy's.", "AlGaN₂ is a small ordered cell, which stands for a crystal whose mixed atoms are usually disordered. Its gap and band edges may differ from a random one's by a few tenths of an eV.", "Nothing tests how far the two crystals would react in time, or whether this interface could be grown. Other faces, endings or oxygen contents can give very different values."], "caution": "Some of these results are doubtful; see the notes after them.", "substrate": {"formula": "AlGaN2", "space_group": "Pmc2_1", "lattice_lengths_A": [3.141, 5.435, 5.088], "face": "(100)", "cells_in_the_ending": 1, "outer_planes_before_relaxing": "Al₂N₂, Ga₂N₂ at 1.6 Å", "on_the_relaxed_bare_face": "each element's outermost atom lies at a depth of 0.0 Å for N, 0.2 Å for Al and 1.5 Å for Ga", "hse06_gap_eV": 4.39, "r2scan_rvv10_gap_without_spin_orbit_coupling_eV": 3.55, "spin_orbit_coupling_included": true, "bare_ionisation_energy_eV": 6.69, "bare_electron_affinity_eV": 2.3}, "film": {"formula": "Cu3NbSe4", "space_group": "P-43m", "lattice_lengths_A": [5.622, 5.622, 5.622], "face": "(110)", "cells_in_the_ending": 1, "outer_planes_before_relaxing": "CuSe, CuNbSe₂ at 2.0 Å (the cut goes through a plane of Cu₂Se₂, and leaves it partly filled, with CuSe)", "on_the_relaxed_bare_face": "each element's outermost atom lies at a depth of 0.0 Å for Se, 1.9 Å for Nb and 2.0 Å for Cu", "note": "The lattice lengths are the unstrained crystal's, and the bare levels the strained film's.", "hse06_gap_eV": 2.15, "r2scan_rvv10_gap_without_spin_orbit_coupling_eV": 1.51, "spin_orbit_coupling_included": true, "bare_ionisation_energy_eV": 7.16, "bare_electron_affinity_eV": 5.01}, "fit": "2 cells of Cu₃NbSe₄(110) on 3 of AlGaN₂(100), with [001] along [010], in 83.0 Å² and 240 atoms; the film is strained by −3.3% and −4.0% in the plane and +2.9% along its normal", "values": {"valence_offset_eV": 1.3, "conduction_offset_eV": -0.93, "work_of_separation_J_per_m2": 0.77, "shortest_distance_across_A": 1.93, "interface_dipole_eV": 1.77, "alignment": "straddling (type I), with the lower conduction edge in Cu₃NbSe₄ and the higher valence edge in Cu₃NbSe₄"}, "standard_errors": {}, "definitions": {"valence_offset_eV": "The film's valence edge less the substrate's.", "conduction_offset_eV": "The film's conduction edge less the substrate's.", "work_of_separation_J_per_m2": "The energy to part the interface into two relaxed slabs, with the film still strained.", "shortest_distance_across_A": "The shortest distance between an atom of the substrate and one of the film.", "interface_dipole_eV": "How far joining raises the film's levels against the substrate's, from where a common vacuum level puts them."}, "search": ["the learned potential PET-MAD, with D3's dispersion, relaxed 32 placings of 2 pairs of endings, and has a work of separation of 0.93 J/m² for this one, against its own bare slabs", "AlGaN₂ ends, before relaxing and in one cell of its face, in Al₂N₂, Ga₂N₂ at 1.6 Å", "Cu₃NbSe₄ ends, before relaxing and in one cell of its face, in CuSe, CuNbSe₂ at 2.0 Å (the cut goes through a plane of Cu₂Se₂, and leaves it partly filled, with CuSe)", "AlGaN₂'s indices are on its ordered cell's axes, and its (100) is the (11-20) face of its parent wurtzite"], "other_endings": ["with AlGaN₂ ending in Ga₂N₂, Al₂N₂ at 1.6 Å, the search's own cells rank 0.10 J/m² behind in the same DFT, and that pair was taken no further"], "bonding": "shortest distance across 1.93 Å (Cu–N, the film's atom first); contacts within 1.17 times their covalent radii and 0.7 Å of both atoms' shortest: Cu–N 2.4 per nm² at 1.93–1.94 Å, Se–Al 2.4 per nm² at 2.59–2.61 Å", "structure": {"cell_A": [[0.0, 5.435, 0.0], [-15.263, 0.0, 0.0], [0.0, 0.0, 57.6]], "symbols": "Ga Ga N N Al Al N N Ga Ga N N Al Al N N Ga Ga N N Al Al N N Ga Ga N N Al Al N N Ga Ga N N Al Al N N Ga Ga N N Al Al N N Ga Ga N N Al Al N N Ga Ga N N Al Al N N Ga Ga N N Al Al N N Ga Ga N N Al Al N N Ga Ga N N Al Al N N Ga Ga N N Al Al N N Ga Ga N N Al Al N N Ga Ga N N Al Al N N Ga Ga N N Al Al N N Ga Ga N N Al Al N N Ga Ga N N Al Al N N Ga Ga N N Al Al N N Se Cu Cu Nb Se Se Se Cu Cu Se Cu Nb Se Se Se Cu Cu Se Cu Nb Se Se Se Cu Cu Se Cu Nb Se Se Se Cu Cu Se Cu Nb Se Se Se Cu Cu Se Cu Nb Se Se Cu Se Se Cu Cu Nb Se Se Se Cu Cu Se Cu Nb Se Se Se Cu Cu Se Cu Nb Se Se Se Cu Cu Se Cu Nb Se Se Se Cu Cu Se Cu Nb Se Se Se Cu Cu Se Cu Nb Se Se Cu Se", "substrate_atoms": 144, "positions_from_the_learned_potential_A": [[-5.21, 4.7, 7.2], [-7.75, 0.74, 7.2], [-7.02, 4.48, 7.03], [-9.56, 0.95, 7.03], [-7.63, 3.6, 8.53], [-5.08, 1.84, 8.53], [-9.52, 3.59, 8.56], [-6.97, 1.85, 8.56], [-5.09, 4.53, 10.16], [-7.63, 0.91, 10.16], [-7.05, 4.48, 10.13], [-9.6, 0.95, 10.13], [-7.63, 3.62, 11.71], [-5.09, 1.82, 11.71], [-9.53, 3.58, 11.71], [-6.98, 1.85, 11.71], [-5.09, 4.52, 13.28], [-7.63, 0.92, 13.28], [-7.05, 4.49, 13.28], [-9.6, 0.94, 13.28], [-7.63, 3.62, 14.85], [-5.09, 1.82, 14.85], [-9.52, 3.58, 14.85], [-6.98, 1.85, 14.85], [-5.09, 4.52, 16.42], [-7.63, 0.92, 16.42], [-7.05, 4.49, 16.42], [-9.6, 0.94, 16.42], [-7.63, 3.62, 17.99], [-5.09, 1.82, 17.99], [-9.52, 3.58, 17.99], [-6.98, 1.85, 17.99], [-5.09, 4.52, 19.56], [-7.63, 0.93, 19.56], [-7.05, 4.51, 19.56], [-9.59, 0.95, 19.56], [-7.63, 3.65, 21.13], [-5.09, 1.82, 21.1], [-9.53, 3.61, 21.13], [-6.98, 1.88, 21.11], [-5.11, 4.56, 22.72], [-7.63, 0.99, 22.73], [-7.05, 4.58, 22.7], [-9.58, 0.97, 22.69], [-7.72, 3.65, 24.2], [-5.19, 1.98, 24.02], [-9.52, 3.64, 24.28], [-6.96, 2.01, 24.18], [-0.12, 4.7, 7.2], [-2.66, 0.74, 7.2], [-1.93, 4.48, 7.03], [-4.47, 0.95, 7.03], [-2.54, 3.6, 8.53], [-15.26, 1.84, 8.53], [-4.43, 3.59, 8.56], [-1.88, 1.85, 8.56], [-0.0, 4.53, 10.16], [-2.55, 0.91, 10.16], [-1.97, 4.48, 10.13], [-4.51, 0.95, 10.13], [-2.55, 3.62, 11.71], [-0.0, 1.82, 11.71], [-4.44, 3.58, 11.71], [-1.89, 1.85, 11.71], [-0.0, 4.52, 13.28], [-2.55, 0.92, 13.28], [-1.96, 4.49, 13.28], [-4.51, 0.94, 13.28], [-2.54, 3.62, 14.85], [-0.0, 1.82, 14.85], [-4.43, 3.58, 14.85], [-1.89, 1.85, 14.85], [-0.0, 4.52, 16.42], [-2.55, 0.92, 16.42], [-1.96, 4.49, 16.42], [-4.51, 0.94, 16.42], [-2.54, 3.62, 17.99], [-0.0, 1.82, 17.99], [-4.43, 3.58, 17.99], [-1.89, 1.85, 17.99], [-15.26, 4.51, 19.55], [-2.54, 0.91, 19.55], [-1.96, 4.49, 19.55], [-4.5, 0.94, 19.55], [-2.54, 3.6, 21.1], [-15.26, 1.79, 21.12], [-4.44, 3.59, 21.15], [-1.89, 1.83, 21.13], [-15.25, 4.45, 22.72], [-2.53, 0.88, 22.74], [-1.94, 4.47, 22.69], [-4.49, 0.94, 22.69], [-2.57, 3.41, 24.04], [-0.09, 1.8, 24.18], [-4.35, 3.59, 24.26], [-1.88, 1.8, 24.27], [-10.3, 4.7, 7.2], [-12.84, 0.74, 7.2], [-12.1, 4.48, 7.03], [-14.65, 0.95, 7.03], [-12.72, 3.6, 8.53], [-10.17, 1.84, 8.53], [-14.61, 3.59, 8.56], [-12.06, 1.85, 8.56], [-10.18, 4.53, 10.16], [-12.72, 0.91, 10.16], [-12.14, 4.48, 10.13], [-14.68, 0.95, 10.13], [-12.72, 3.62, 11.71], [-10.18, 1.82, 11.71], [-14.61, 3.58, 11.71], [-12.07, 1.85, 11.71], [-10.18, 4.52, 13.28], [-12.72, 0.92, 13.28], [-12.14, 4.49, 13.28], [-14.68, 0.94, 13.28], [-12.72, 3.62, 14.85], [-10.18, 1.82, 14.85], [-14.61, 3.58, 14.85], [-12.06, 1.85, 14.85], [-10.18, 4.52, 16.42], [-12.72, 0.92, 16.42], [-12.14, 4.49, 16.42], [-14.68, 0.94, 16.42], [-12.72, 3.62, 17.99], [-10.18, 1.82, 17.99], [-14.61, 3.58, 17.99], [-12.06, 1.85, 17.99], [-10.17, 4.53, 19.55], [-12.72, 0.91, 19.56], [-12.13, 4.5, 19.55], [-14.68, 0.93, 19.55], [-12.72, 3.61, 21.1], [-10.17, 1.84, 21.1], [-14.61, 3.56, 21.11], [-12.07, 1.84, 21.15], [-10.15, 4.56, 22.74], [-12.73, 0.88, 22.73], [-12.12, 4.5, 22.69], [-14.68, 0.86, 22.69], [-12.82, 3.45, 24.03], [-10.21, 2.03, 24.06], [-14.59, 3.44, 24.18], [-11.99, 1.84, 24.28], [-2.72, 5.39, 50.57], [-8.45, 4.22, 50.02], [-2.92, 1.25, 48.55], [-2.96, 3.97, 48.56], [-8.52, 2.56, 48.39], [-4.92, 2.57, 48.55], [-6.76, 5.37, 46.44], [-4.88, 3.85, 46.51], [-8.71, 3.95, 46.43], [-3.0, 5.35, 46.54], [-6.76, 1.26, 44.43], [-6.76, 3.99, 44.42], [-4.76, 2.59, 44.42], [-8.76, 2.58, 44.43], [-10.57, 5.37, 42.36], [-8.66, 3.91, 42.38], [-4.85, 3.91, 42.38], [-6.75, 5.37, 42.4], [-10.58, 1.26, 40.33], [-10.58, 3.99, 40.33], [-8.57, 2.59, 40.33], [-4.95, 2.58, 40.33], [-6.76, 5.37, 38.27], [-4.85, 3.91, 38.29], [-8.66, 3.91, 38.29], [-10.57, 5.37, 38.31], [-6.76, 1.26, 36.24], [-6.76, 3.99, 36.24], [-4.76, 2.59, 36.24], [-8.76, 2.58, 36.24], [-10.57, 5.37, 34.18], [-8.66, 3.91, 34.2], [-4.85, 3.91, 34.19], [-6.75, 5.37, 34.22], [-10.58, 1.26, 32.15], [-10.58, 3.99, 32.15], [-8.57, 2.59, 32.15], [-4.95, 2.58, 32.15], [-6.76, 5.23, 30.06], [-4.82, 3.82, 30.06], [-8.72, 3.83, 30.08], [-10.56, 5.38, 30.14], [-6.83, 1.12, 28.1], [-6.81, 3.81, 28.07], [-4.76, 2.42, 28.04], [-8.8, 2.46, 28.1], [-4.96, 3.71, 26.07], [-6.82, 5.2, 26.07], [-10.35, 5.39, 50.57], [-0.82, 4.22, 50.02], [-10.55, 1.25, 48.55], [-10.59, 3.97, 48.56], [-0.89, 2.56, 48.39], [-12.56, 2.57, 48.55], [-14.4, 5.37, 46.44], [-12.51, 3.85, 46.51], [-1.07, 3.95, 46.43], [-10.63, 5.35, 46.54], [-14.39, 1.26, 44.43], [-14.39, 3.99, 44.42], [-12.39, 2.59, 44.42], [-1.13, 2.58, 44.43], [-2.94, 5.37, 42.36], [-1.03, 3.91, 42.38], [-12.48, 3.91, 42.38], [-14.39, 5.37, 42.4], [-2.95, 1.26, 40.33], [-2.94, 3.99, 40.33], [-0.94, 2.59, 40.33], [-12.58, 2.58, 40.33], [-14.39, 5.37, 38.27], [-12.48, 3.91, 38.29], [-1.03, 3.91, 38.29], [-2.94, 5.37, 38.31], [-14.39, 1.26, 36.24], [-14.39, 3.99, 36.24], [-12.39, 2.59, 36.24], [-1.13, 2.58, 36.24], [-2.94, 5.37, 34.18], [-1.03, 3.91, 34.2], [-12.48, 3.91, 34.19], [-14.39, 5.37, 34.22], [-2.95, 1.26, 32.15], [-2.94, 3.99, 32.15], [-0.94, 2.59, 32.15], [-12.58, 2.58, 32.15], [-14.41, 0.07, 30.08], [-12.55, 4.03, 30.2], [-0.99, 3.97, 30.12], [-2.96, 5.37, 30.13], [-14.37, 1.5, 28.13], [-14.41, 4.21, 28.01], [-12.34, 2.87, 28.06], [-1.11, 2.8, 28.04], [-12.65, 1.67, 26.07], [-14.56, 0.23, 26.07]], "relaxed_positions_A": [[-5.21, 4.7, 7.2], [-7.75, 0.74, 7.2], [-7.02, 4.48, 7.03], [-9.56, 0.95, 7.03], [-7.63, 3.6, 8.53], [-5.08, 1.84, 8.53], [-9.52, 3.59, 8.56], [-6.97, 1.85, 8.56], [-5.09, 4.53, 10.16], [-7.63, 0.91, 10.16], [-7.05, 4.48, 10.13], [-9.6, 0.95, 10.13], [-7.63, 3.62, 11.71], [-5.09, 1.82, 11.71], [-9.53, 3.58, 11.71], [-6.98, 1.85, 11.71], [-5.09, 4.52, 13.28], [-7.63, 0.92, 13.28], [-7.05, 4.49, 13.28], [-9.6, 0.94, 13.28], [-7.63, 3.62, 14.85], [-5.09, 1.82, 14.85], [-9.52, 3.58, 14.85], [-6.98, 1.85, 14.85], [-5.09, 4.52, 16.42], [-7.63, 0.92, 16.42], [-7.05, 4.49, 16.42], [-9.6, 0.94, 16.42], [-7.63, 3.62, 17.99], [-5.09, 1.82, 17.99], [-9.52, 3.58, 17.99], [-6.98, 1.85, 17.99], [-5.09, 4.52, 19.56], [-7.63, 0.93, 19.56], [-7.05, 4.51, 19.56], [-9.59, 0.95, 19.56], [-7.63, 3.65, 21.14], [-5.09, 1.82, 21.1], [-9.53, 3.61, 21.13], [-6.98, 1.88, 21.11], [-5.1, 4.55, 22.74], [-7.62, 0.99, 22.73], [-7.05, 4.57, 22.7], [-9.58, 0.97, 22.7], [-7.71, 3.64, 24.21], [-5.18, 1.97, 24.05], [-9.52, 3.65, 24.28], [-6.94, 2.01, 24.18], [-0.12, 4.7, 7.2], [-2.66, 0.74, 7.2], [-1.93, 4.48, 7.03], [-4.47, 0.95, 7.03], [-2.54, 3.6, 8.53], [-15.26, 1.84, 8.53], [-4.43, 3.59, 8.56], [-1.88, 1.85, 8.56], [-0.0, 4.53, 10.16], [-2.55, 0.91, 10.16], [-1.97, 4.48, 10.13], [-4.51, 0.95, 10.13], [-2.55, 3.62, 11.71], [-0.0, 1.82, 11.71], [-4.44, 3.58, 11.71], [-1.89, 1.85, 11.71], [-0.0, 4.52, 13.28], [-2.55, 0.92, 13.28], [-1.96, 4.49, 13.28], [-4.51, 0.94, 13.28], [-2.54, 3.62, 14.85], [-0.0, 1.82, 14.85], [-4.43, 3.58, 14.85], [-1.89, 1.85, 14.85], [-0.0, 4.52, 16.42], [-2.55, 0.92, 16.42], [-1.96, 4.49, 16.42], [-4.51, 0.94, 16.42], [-2.54, 3.62, 17.99], [-0.0, 1.82, 17.99], [-4.43, 3.58, 17.99], [-1.89, 1.85, 17.99], [-15.26, 4.51, 19.56], [-2.54, 0.91, 19.56], [-1.96, 4.49, 19.56], [-4.5, 0.94, 19.56], [-2.54, 3.6, 21.11], [-15.26, 1.78, 21.13], [-4.44, 3.59, 21.15], [-1.89, 1.83, 21.13], [-15.25, 4.44, 22.72], [-2.53, 0.87, 22.74], [-1.94, 4.47, 22.69], [-4.49, 0.94, 22.69], [-2.55, 3.41, 24.06], [-0.09, 1.79, 24.18], [-4.34, 3.59, 24.27], [-1.89, 1.78, 24.27], [-10.3, 4.7, 7.2], [-12.84, 0.74, 7.2], [-12.1, 4.48, 7.03], [-14.65, 0.95, 7.03], [-12.72, 3.6, 8.53], [-10.17, 1.84, 8.53], [-14.61, 3.59, 8.56], [-12.06, 1.85, 8.56], [-10.18, 4.53, 10.16], [-12.72, 0.91, 10.16], [-12.14, 4.48, 10.13], [-14.68, 0.95, 10.13], [-12.72, 3.62, 11.71], [-10.18, 1.82, 11.71], [-14.61, 3.58, 11.71], [-12.07, 1.85, 11.71], [-10.18, 4.52, 13.28], [-12.72, 0.92, 13.28], [-12.14, 4.49, 13.28], [-14.68, 0.94, 13.28], [-12.72, 3.62, 14.85], [-10.18, 1.82, 14.85], [-14.61, 3.58, 14.85], [-12.06, 1.85, 14.85], [-10.18, 4.52, 16.42], [-12.72, 0.92, 16.42], [-12.14, 4.49, 16.42], [-14.68, 0.94, 16.42], [-12.72, 3.62, 17.99], [-10.18, 1.82, 17.99], [-14.61, 3.58, 17.99], [-12.06, 1.85, 17.99], [-10.17, 4.53, 19.56], [-12.72, 0.91, 19.56], [-12.13, 4.49, 19.56], [-14.68, 0.93, 19.55], [-12.72, 3.61, 21.11], [-10.17, 1.83, 21.11], [-14.61, 3.55, 21.1], [-12.07, 1.84, 21.16], [-10.16, 4.55, 22.75], [-12.73, 0.88, 22.74], [-12.12, 4.49, 22.7], [-14.68, 0.86, 22.69], [-12.82, 3.46, 24.06], [-10.2, 2.02, 24.08], [-14.58, 3.42, 24.17], [-11.99, 1.84, 24.29], [-2.74, 5.41, 50.62], [-8.47, 4.23, 50.06], [-2.93, 1.27, 48.59], [-2.98, 3.98, 48.6], [-8.54, 2.58, 48.43], [-4.94, 2.59, 48.6], [-6.78, 5.39, 46.48], [-4.9, 3.87, 46.55], [-8.72, 3.96, 46.47], [-3.02, 5.37, 46.58], [-6.78, 1.28, 44.47], [-6.78, 4.0, 44.47], [-4.78, 2.6, 44.46], [-8.78, 2.59, 44.47], [-10.59, 5.38, 42.4], [-8.68, 3.92, 42.42], [-4.87, 3.92, 42.42], [-6.77, 5.38, 42.44], [-10.6, 1.28, 40.38], [-10.59, 4.0, 40.37], [-8.59, 2.6, 40.37], [-4.97, 2.59, 40.38], [-6.77, 5.38, 38.31], [-4.87, 3.92, 38.33], [-8.68, 3.92, 38.33], [-10.59, 5.38, 38.35], [-6.78, 1.28, 36.29], [-6.78, 4.0, 36.28], [-4.78, 2.6, 36.28], [-8.78, 2.59, 36.28], [-10.59, 5.38, 34.22], [-8.68, 3.92, 34.24], [-4.87, 3.92, 34.24], [-6.77, 5.38, 34.26], [-10.6, 1.28, 32.19], [-10.59, 4.0, 32.19], [-8.59, 2.6, 32.19], [-4.97, 2.59, 32.19], [-6.77, 5.26, 30.12], [-4.83, 3.85, 30.1], [-8.73, 3.86, 30.13], [-10.59, 5.4, 30.18], [-6.83, 1.14, 28.15], [-6.81, 3.83, 28.12], [-4.76, 2.46, 28.06], [-8.81, 2.49, 28.14], [-4.96, 3.75, 26.09], [-6.85, 5.2, 26.11], [-10.37, 5.41, 50.62], [-0.84, 4.23, 50.06], [-10.57, 1.27, 48.59], [-10.61, 3.98, 48.6], [-0.91, 2.58, 48.43], [-12.57, 2.59, 48.6], [-14.41, 5.39, 46.48], [-12.53, 3.87, 46.55], [-1.09, 3.96, 46.47], [-10.65, 5.37, 46.58], [-14.41, 1.28, 44.47], [-14.41, 4.0, 44.47], [-12.41, 2.6, 44.46], [-1.15, 2.59, 44.47], [-2.96, 5.38, 42.4], [-1.05, 3.92, 42.42], [-12.5, 3.92, 42.42], [-14.4, 5.38, 42.44], [-2.96, 1.28, 40.38], [-2.96, 4.0, 40.37], [-0.96, 2.6, 40.37], [-12.6, 2.59, 40.38], [-14.41, 5.38, 38.31], [-12.5, 3.92, 38.33], [-1.05, 3.92, 38.33], [-2.96, 5.38, 38.35], [-14.41, 1.28, 36.29], [-14.41, 4.0, 36.28], [-12.41, 2.6, 36.28], [-1.15, 2.59, 36.28], [-2.96, 5.38, 34.22], [-1.05, 3.92, 34.24], [-12.5, 3.92, 34.24], [-14.4, 5.38, 34.26], [-2.96, 1.28, 32.19], [-2.96, 4.0, 32.19], [-0.96, 2.6, 32.19], [-12.6, 2.59, 32.19], [-14.41, 0.1, 30.14], [-12.57, 4.03, 30.23], [-1.0, 3.99, 30.18], [-2.97, 5.39, 30.17], [-14.34, 1.51, 28.15], [-14.43, 4.23, 28.05], [-12.35, 2.91, 28.07], [-1.1, 2.8, 28.11], [-12.64, 1.64, 26.1], [-14.56, 0.22, 26.1]], "largest_force_eV_per_A": 0.041}, "notes_on_the_results": {"warnings": ["In the slab of Cu₃NbSe₄, the elements' potentials have shifted from the bulk's by amounts that differ by 0.28 eV, and their mean places its edges.", "Cu₃NbSe₄'s bare levels, and so the dipole, are those of its partly filled plane, and may be far from a real surface's. So may the line-up, where the crystals hardly bond.", "The joined cell has rearranged, moving an atom of Cu in Cu₃NbSe₄ by 2.3 Å, and another search could end elsewhere.", "Alone, the slab of Cu₃NbSe₄ has rearranged, moving an atom of Cu by 4.1 Å. Its bare levels are that slab's, and the work is measured against it.", "The joined cell is the search's own, and wasn't started again from the lower bare film, so it may not be the lowest. A lower one would have a higher work, and could have another line-up and dipole.", "The comparison with measurements had each search's own bare slabs and joined cell, so it doesn't test a work that is found this way."]}, "run_times": ["structure search with the learned potential PET-MAD and D3 (240 atoms): 1,013 s on 16 vCPUs (AMD EPYC).", "r²SCAN+rVV10 potentials and edges of a bulk crystal in our DFT code, 2 runs (8 atoms): 5 to 6 s each on 16 vCPUs (AMD EPYC).", "HSE06 band edges of a bulk crystal in our DFT code, 2 runs (8 atoms): 7 to 23 s each on 16 vCPUs (AMD EPYC).", "r²SCAN+rVV10 relaxation of a slab in our DFT code, 5 runs (96 to 240 atoms): 110 to 1,930 s each on 16 vCPUs (AMD EPYC, Intel Xeon).", "r²SCAN+rVV10 single point of a slab in our DFT code, 5 runs (96 to 240 atoms): 50 to 658 s each on 16 vCPUs (AMD EPYC, Intel Xeon).", "r²SCAN+rVV10 relaxation of the film that starts from the table's slab in our DFT code (96 atoms): 483 s on 16 vCPUs (Intel Xeon).", "r²SCAN+rVV10 single point of the film that starts from the table's slab in our DFT code (96 atoms): 121 s on 16 vCPUs (Intel Xeon).", "HSE06 band edges of AlGaN₂, at listed points and over the zone, in our DFT code (8 atoms): 20 s on 16 vCPUs (Intel Xeon).", "HSE06 band edges of Cu₃NbSe₄, at listed points and over the zone, in our DFT code (8 atoms): 19 s on 16 vCPUs (AMD EPYC)."]}